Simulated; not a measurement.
{"series": "Local modes of Mg_Ga–O_As in zinc-blende GaAs, by charge", "what_changes": "the charge", "about": "These values are gathered from the members' own records, and the series may have further members that aren't given here. A pair of members is compared in the methods that have both. The methods disagree on it if two put it in opposite orders, each by more than any stated margin, and it's otherwise too close to tell if one is within that margin. Signs are counted likewise. A percentage is null where the mean size is within the margin. Agreement between methods doesn't show that they're right.", "quantities": [{"quantity": "the harmonic wavenumber of the highest local vibrational mode of the defect's light atoms and their neighbours, in cm⁻¹", "methods_and_checks": ["Plane-wave PAW DFT in VASP, by finite displacements, in cells of 64 to 224 sites. Each method relaxes the defect itself, on one fixed lattice. A mode counts as local only outside the host's phonon bands, so a defect with none may still vibrate faster than one whose mode lies in a gap between them. Another method's value is for the mode that is highest in r²SCAN, though it may not be that method's own highest. It's r²SCAN's value times their ratio, which may be from a smaller cell or fewer k-points. A small v is a vacancy. For modes of heavier atoms, r²SCAN passed a check against 45 measured lines in semiconductors, with none in an oxide. It found no mode for one. Its harmonic values of the rest were 2.0% off on average and 9% at worst, and its changes between defects in one host were 8% off, with the right sign in 269 of the 270 that were over 3%. HSE06 was about 2% off, and PBEsol and RPBE 3 to 4% too low."], "members": [{"member": "-2", "note": "In r²SCAN it lies 87% above the host's phonon bands. The light atom with the largest share is O (90%), which is nearest to Ga at 1.92 Å and Ga at 1.92 Å.", "r²SCAN": 532.0, "HSE06": 537.0, "PBEsol": 497.0, "RPBE": 489.0}, {"member": "0", "note": "In r²SCAN it lies 68% above the host's phonon bands. The light atom with the largest share is O (78%), which is nearest to Ga at 1.97 Å and Ga at 1.97 Å.", "r²SCAN": 479.0, "HSE06": 478.0, "PBEsol": 475.0, "RPBE": 480.0}], "agreement": {"margin": 10.0, "all methods": {"on_each_member's_sign": {"agree": 2, "disagree": 0}, "on_each_pair's_order": {"agree": 0, "disagree": 0, "too_close_to_tell": 1}}, "HSE06 against r²SCAN": {"on_each_member's_sign": {"agree": 2, "disagree": 0}, "on_each_pair's_order": {"agree": 1, "disagree": 0}, "mean_difference": 2.0, "mean_absolute_difference_as_percent_of_the_mean_size": 0.6, "mean_absolute_difference_in_changes_between_members_as_percent_of_their_mean_size": 11.3}, "PBEsol against r²SCAN": {"on_each_member's_sign": {"agree": 2, "disagree": 0}, "on_each_pair's_order": {"agree": 1, "disagree": 0}, "mean_difference": -19.5, "mean_absolute_difference_as_percent_of_the_mean_size": 3.9, "mean_absolute_difference_in_changes_between_members_as_percent_of_their_mean_size": 58.5}, "RPBE against r²SCAN": {"on_each_member's_sign": {"agree": 2, "disagree": 0}, "on_each_pair's_order": {"agree": 0, "disagree": 0, "too_close_to_tell": 1}, "mean_difference": -21.0, "mean_absolute_difference_as_percent_of_the_mean_size": 4.4, "mean_absolute_difference_in_changes_between_members_as_percent_of_their_mean_size": 83.0}}}]}